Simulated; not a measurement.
{"series": "Adsorption of the compounds MH4 on bare CoSi₂(111), ending in a Si–Co–Si trilayer", "what_changes": "the central atom M", "about": "These values are gathered from the members' own records, and the series may have further members that aren't given here. A pair of members is compared in the methods that have both. The methods disagree on it if two put it in opposite orders, each by more than any stated margin, and it's otherwise too close to tell if one is within that margin. Signs are counted likewise. A percentage is null where the mean size is within the margin. Agreement between methods doesn't show that they're right.", "quantities": [{"quantity": "adsorption energy, in eV", "methods_and_checks": ["Plane-wave PAW DFT, with one adsorbate in a periodic slab's cell. A learned potential proposed the poses, r²SCAN+rVV10 relaxed the best, and the other functionals took its lowest structure, which they relaxed again on metals and left as it was elsewhere, so another form may be lower in them. Each value is for the lowest structure found in which the adsorbate stays whole, counted from the clean slab and the free adsorbate, and is negative for binding. A member that reacted in every start, or in effect in its lowest structure, is missing. Reactions weren't searched for and no barrier was calculated, so a member with no remark on a lower product may be only metastable too. Members can also differ in their cell, as each one's coverage shows, and unlike surfaces in their slab's thickness and in how fully they're ended."], "members": [{"member": "CH4", "note": "0.9 per nm²; no bond to the surface; its class is unchecked against measurements", "r²SCAN+rVV10": -0.12, "rev-vdW-DF2": -0.12, "vdW-DF2": -0.13}, {"member": "SiH4", "note": "0.9 per nm²; no bond to the surface; the search also met a lower product of a reaction, at -1.72 eV in r²SCAN+rVV10; its class is unchecked against measurements", "r²SCAN+rVV10": -0.2, "rev-vdW-DF2": -0.2, "vdW-DF2": -0.19}, {"member": "GeH4", "note": "0.9 per nm²; no bond to the surface; the search also met a lower product of a reaction, at -1.32 eV in r²SCAN+rVV10; its class is unchecked against measurements", "r²SCAN+rVV10": -0.21, "rev-vdW-DF2": -0.2, "vdW-DF2": -0.19}], "agreement": {"margin": 0.05, "all methods": {"on_each_member's_sign": {"agree": 3, "disagree": 0}, "on_each_pair's_order": {"agree": 2, "disagree": 0, "too_close_to_tell": 1}}, "rev-vdW-DF2 against r²SCAN+rVV10": {"on_each_member's_sign": {"agree": 3, "disagree": 0}, "on_each_pair's_order": {"agree": 2, "disagree": 0, "too_close_to_tell": 1}, "mean_difference": 0.00333, "mean_absolute_difference_as_percent_of_the_mean_size": 1.9, "mean_absolute_difference_in_changes_between_members_as_percent_of_their_mean_size": 11.1}, "vdW-DF2 against r²SCAN+rVV10": {"on_each_member's_sign": {"agree": 3, "disagree": 0}, "on_each_pair's_order": {"agree": 2, "disagree": 0, "too_close_to_tell": 1}, "mean_difference": 0.00667, "mean_absolute_difference_as_percent_of_the_mean_size": 7.5, "mean_absolute_difference_in_changes_between_members_as_percent_of_their_mean_size": 33.3}}}]}